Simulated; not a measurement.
{"material": "Fm-3m HfN(100) on F-43m Li₂AgSb(110)", "family": "metals on semiconductors and insulators", "design": {"substrate": "Li2AgSb", "film": "HfN", "fit": 1}, "method": "One abrupt interface between two stoichiometric slabs in vacuum, at 0 K, with the film strained to the substrate. Indices are on the axes of each space group's standard setting. Each crystal was relaxed beforehand in r²SCAN+rVV10 in VASP. The learned potential PET-MAD ranked its faces and endings, and with D3 chose the arrangement, and but for magnetic metals and some other magnets set the film's thinning and inner displacements and each slab's far face, which DFT holds as they are. r²SCAN+rVV10 in our DFT code (PAW, 480 eV, dipole correction) relaxed up to 6 Å on each side of the interface, and the same atoms of each slab alone, for up to three pairs of endings. The values are those of the pair with the highest work of separation less the cost of its two cuts, which is the potential's less what the bare slabs gain in DFT. Band edges are those of the unstrained bulk crystals in HSE06, plus any spin–orbit shift from r²SCAN in VASP, lined up by the atoms' potentials in each slab's middle, and followed to the interface along any field there.", "check_against_measurements": {"summary": "The barriers were compared with published measurements on 249 pairs, whatever face was measured and with a pair's two barriers related by its measured gap, and were 0.45 eV off for electrons and 0.53 for holes (root mean square), with the largest misses on wide gaps. Their differences between two substrates under one metal beat predicting none, though for electrons only narrowly without the gaps of over 5 eV, but those between two metals on one substrate didn't: they were 0.44 eV off against 0.38, though 70% of those measured at 0.2 eV or more had the right sign. The works were compared with those of 62 pairs, mostly from liquid drops on ceramics or glass and then raised by 28% (the median by which the solid metals' calculated surface energies exceed their liquids' measured surface tensions), and were 0.76 J/m² too high on average, most of all on nitrides, SiC and diamond, and their differences were worse than predicting none (1.04 against 0.54 J/m²). The dipole is unchecked. Where two metals' barriers were calculated to differ by 0.65 eV or more, the measured difference was typically a third of that, so a ranking of metals is the calculation's, and may not hold in real contacts. The 25 electron barriers that were calculated at 0.6 eV or less, with 1.5 eV or more for holes, were 0.5 eV too low on average. About a fifth of the library was added after this comparison: most of its magnets, ordered alloys and semimetals, every crystal of over 24 atoms, and those with Pr, Nd or a noble gas. Eleven electron barriers with those metals, seven of them Cr's, were then 0.77 eV off, or 0.43 without Cr on BN, which was 2.2 eV too low. Three more were stopped unfinished.", "properties": {"electron barrier": {"bar": "missed, with an error in a change of substrate of 0.63 eV, against a bar of 0.40 and 1.31 for predicting no change", "least_change_taken_as_resolved": "0.65 eV"}, "hole barrier": {"bar": "missed, with an error in a change of substrate of 0.80 eV, against a bar of 0.40 and 1.71 for predicting no change", "least_change_taken_as_resolved": "0.8 eV"}}, "failed": {"a barrier's change between two metals on one substrate": "an error of 0.44 eV, against a bar of 0.40 and 0.38 for predicting no change", "work of separation": "an error in a change of 1.04 J/m², against a bar of 0.45 and 0.54 for predicting no change"}}, "known_limit": "Against measurements of liquid metals on crystals with a gap, this method's works of separation did worse than predicting no change. They are those of ideal, clean faces, and can be many times the measured ones, above all on diamond, SiC and nitrides. Our DFT code often warns that a k-mesh, which is shifted off Γ, lacks the crystal's symmetry. For 107 bulk crystals with that warning, the HSE06 gaps were within 0.1 eV of VASP's. Its effect on the slabs is untested.", "warnings": ["Nothing tests how far the two crystals would react in time, or whether this interface could be grown. Other faces, endings or oxygen contents can give very different values."], "caution": "Some of these results are doubtful; see the notes after them.", "substrate": {"formula": "Li2AgSb", "space_group": "F-43m", "lattice_lengths_A": [6.583, 6.583, 6.583], "face": "(110)", "cells_in_the_ending": 1, "outer_planes_before_relaxing": "Li₂AgSb, Li₂AgSb at 2.3 Å", "on_the_relaxed_bare_face": "each element's outermost atom lies at a depth of 0.0 Å for Sb, 0.1 Å for Li and 0.5 Å for Ag", "hse06_gap_eV": 0.67, "r2scan_rvv10_gap_without_spin_orbit_coupling_eV": 0.7, "spin_orbit_coupling_included": true, "bare_ionisation_energy_eV": 3.79, "bare_electron_affinity_eV": 3.12}, "film": {"formula": "HfN", "space_group": "Fm-3m", "lattice_lengths_A": [4.514, 4.514, 4.514], "face": "(100)", "cells_in_the_ending": 1, "outer_planes_before_relaxing": "HfN, HfN at 2.3 Å", "on_the_relaxed_bare_face": "each element's outermost atom lies at a depth of 0.0 Å for N and 0.2 Å for Hf", "note": "The lattice lengths are the unstrained crystal's, and the bare levels the strained film's.", "bare_work_function_eV": 2.18}, "fit": "6 cells of HfN(100) on 2 of Li₂AgSb(110), with [011] along [001], in 61.3 Å² and 152 atoms; the film is strained by +3.1% and −2.8% in the plane and +0.1% along its normal", "values": {"electron_barrier_eV": 0.99, "hole_barrier_eV": -0.32, "work_of_separation_J_per_m2": 1.36, "shortest_distance_across_A": 2.23, "interface_dipole_eV": -1.93}, "standard_errors": {"electron_barrier_eV": 0.32, "hole_barrier_eV": 0.32, "interface_dipole_eV": 0.32}, "definitions": {"electron_barrier_eV": "The substrate's conduction edge less the Fermi level.", "hole_barrier_eV": "The Fermi level less the substrate's valence edge.", "work_of_separation_J_per_m2": "The energy to part the interface into two relaxed slabs, with the film still strained.", "shortest_distance_across_A": "The shortest distance between an atom of the substrate and one of the film.", "interface_dipole_eV": "How far joining raises the film's levels against the substrate's, from where a common vacuum level puts them.", "standard_errors": "Rough allowances for tied endings, a field in a slab, charge in r²SCAN's bands or a semimetal's gap on the k-mesh. They aren't statistical, and leave out the method's own error."}, "search": ["the learned potential PET-MAD, with D3's dispersion, relaxed 32 placings, and has a work of separation of 1.33 J/m² for this one", "Li₂AgSb ends, before relaxing and in one cell of its face, in Li₂AgSb, Li₂AgSb at 2.3 Å", "HfN ends, before relaxing and in one cell of its face, in HfN, HfN at 2.3 Å"], "other_endings": [], "bonding": "shortest distance across 2.23 Å (N–Li, the film's atom first); contacts within 1.17 times their covalent radii and 0.7 Å of both atoms' shortest: N–Li 3.3 per nm² at 2.23–2.24 Å, Hf–Sb 4.9 per nm² at 2.97–3.15 Å, Hf–Ag 6.5 per nm² at 2.98–3.46 Å, Hf–Li 4.9 per nm² at 3.26–3.37 Å", "structure": {"cell_A": [[0.0, 6.583, 0.0], [-9.31, 0.0, 0.0], [0.0, 0.0, 50.4]], "symbols": "Li Li Ag Sb Li Li Ag Sb Li Li Ag Sb Li Li Ag Sb Li Li Ag Sb Li Li Ag Sb Li Li Ag Sb Li Li Ag Sb Li Li Ag Sb Li Li Ag Sb Li Li Ag Sb Li Li Ag Sb Li Li Ag Sb Li Li Ag Sb Li Li Ag Sb Li Li Ag Sb Li Li Ag Sb Li Li Ag Sb Li Li Ag Sb Li Li Ag Sb Hf N Hf N Hf N Hf N Hf N Hf N Hf N Hf N Hf N Hf N Hf N Hf N Hf N Hf N Hf N Hf N Hf N Hf N Hf N Hf N Hf N Hf N Hf N Hf N Hf N Hf N Hf N Hf N Hf N Hf N Hf N Hf N Hf N Hf N Hf N Hf N", "substrate_atoms": 80, "positions_from_the_learned_potential_A": [[-2.33, 3.53, 7.66], [-4.65, 1.51, 7.9], [-2.33, 6.36, 8.0], [-4.65, 4.94, 7.57], [-4.65, 6.46, 10.02], [-2.33, 4.83, 10.15], [-4.66, 3.37, 9.99], [-2.33, 1.7, 9.99], [-2.33, 3.29, 12.35], [-4.65, 1.65, 12.35], [-2.33, 0.0, 12.35], [-4.65, 4.94, 12.35], [-4.65, 6.58, 14.68], [-2.33, 4.94, 14.68], [-4.65, 3.29, 14.68], [-2.33, 1.65, 14.68], [-2.33, 3.29, 17.01], [-4.65, 1.65, 17.01], [-2.33, 0.0, 17.01], [-4.65, 4.94, 17.01], [-4.65, 0.0, 19.34], [-2.33, 4.94, 19.34], [-4.65, 3.29, 19.34], [-2.33, 1.65, 19.34], [-2.33, 3.29, 21.66], [-4.65, 1.65, 21.66], [-2.33, 0.0, 21.66], [-4.65, 4.94, 21.66], [-4.65, 0.0, 23.99], [-2.33, 4.94, 23.99], [-4.65, 3.29, 23.99], [-2.33, 1.65, 23.99], [-2.36, 3.22, 26.1], [-4.66, 1.48, 26.6], [-2.34, 6.55, 26.23], [-4.69, 4.95, 26.34], [-4.15, 6.38, 29.28], [-2.34, 4.66, 28.12], [-4.73, 3.54, 28.82], [-2.35, 1.76, 28.44], [-6.98, 3.53, 7.66], [-9.31, 1.51, 7.9], [-6.98, 6.36, 8.0], [-9.31, 4.94, 7.57], [-9.31, 6.46, 10.02], [-6.98, 4.83, 10.15], [-0.0, 3.37, 9.99], [-6.98, 1.7, 9.99], [-6.98, 3.29, 12.35], [0.0, 1.65, 12.35], [-6.98, 0.0, 12.35], [0.0, 4.94, 12.35], [0.0, 6.58, 14.68], [-6.98, 4.94, 14.68], [0.0, 3.29, 14.68], [-6.98, 1.65, 14.68], [-6.98, 3.29, 17.01], [0.0, 1.65, 17.01], [-6.98, 0.0, 17.01], [0.0, 4.94, 17.01], [0.0, 0.0, 19.34], [-6.98, 4.94, 19.34], [0.0, 3.29, 19.34], [-6.98, 1.65, 19.34], [-6.98, 3.29, 21.66], [0.0, 1.65, 21.66], [-6.98, 0.0, 21.66], [0.0, 4.94, 21.66], [0.0, 0.0, 23.99], [-6.98, 4.94, 23.99], [0.0, 3.29, 23.99], [-6.98, 1.65, 23.99], [-7.0, 3.22, 26.34], [-0.04, 1.51, 26.59], [-7.01, 0.04, 26.27], [-9.31, 4.94, 26.34], [-0.51, 6.39, 29.27], [-6.99, 5.08, 28.45], [-9.26, 3.54, 28.82], [-7.0, 1.6, 28.69], [-3.89, 6.4, 42.64], [-5.44, 4.75, 42.83], [-5.44, 4.75, 40.48], [-3.89, 6.4, 40.51], [-3.89, 6.4, 38.23], [-5.45, 4.75, 38.23], [-5.44, 4.75, 35.98], [-3.89, 6.4, 35.98], [-3.89, 6.4, 33.71], [-5.43, 4.75, 33.69], [-5.46, 4.74, 31.49], [-3.92, 6.41, 31.42], [-0.79, 6.4, 42.64], [-2.34, 4.75, 42.83], [-2.34, 4.75, 40.48], [-0.79, 6.4, 40.51], [-0.79, 6.4, 38.23], [-2.34, 4.75, 38.23], [-2.34, 4.76, 35.96], [-0.79, 6.4, 35.98], [-0.8, 6.4, 33.71], [-2.34, 4.75, 33.63], [-2.34, 4.7, 31.43], [-0.76, 6.42, 31.42], [-6.99, 6.4, 42.64], [-8.54, 4.75, 42.83], [-8.55, 4.75, 40.48], [-6.99, 6.4, 40.51], [-7.0, 6.4, 38.23], [-8.55, 4.75, 38.23], [-8.55, 4.75, 35.98], [-7.0, 6.4, 36.02], [-7.0, 6.39, 33.77], [-8.56, 4.75, 33.69], [-8.53, 4.74, 31.49], [-6.99, 6.36, 31.57], [-3.89, 3.11, 42.64], [-5.44, 1.46, 42.83], [-5.44, 1.46, 40.48], [-3.89, 3.11, 40.51], [-3.89, 3.11, 38.23], [-5.45, 1.46, 38.23], [-5.44, 1.46, 35.98], [-3.89, 3.11, 36.01], [-3.89, 3.1, 33.76], [-5.45, 1.46, 33.65], [-5.48, 1.5, 31.43], [-3.89, 3.08, 31.55], [-0.79, 3.11, 42.64], [-2.34, 1.46, 42.83], [-2.34, 1.46, 40.48], [-0.79, 3.11, 40.51], [-0.79, 3.11, 38.23], [-2.34, 1.46, 38.23], [-2.34, 1.45, 35.97], [-0.79, 3.1, 36.01], [-0.8, 3.1, 33.76], [-2.34, 1.45, 33.65], [-2.34, 1.45, 31.38], [-0.79, 3.08, 31.55], [-6.99, 3.11, 42.64], [-8.54, 1.46, 42.83], [-8.55, 1.46, 40.48], [-6.99, 3.11, 40.51], [-7.0, 3.11, 38.23], [-8.55, 1.46, 38.23], [-8.55, 1.46, 35.98], [-7.0, 3.1, 36.03], [-7.0, 3.11, 33.79], [-8.54, 1.46, 33.66], [-8.51, 1.5, 31.43], [-6.99, 3.14, 31.62]], "relaxed_positions_A": [[-2.33, 3.53, 7.66], [-4.65, 1.51, 7.9], [-2.33, 6.36, 8.0], [-4.65, 4.94, 7.57], [-4.65, 6.46, 10.02], [-2.33, 4.83, 10.15], [-4.66, 3.37, 9.99], [-2.33, 1.7, 9.99], [-2.33, 3.29, 12.35], [-4.65, 1.65, 12.35], [-2.33, 0.0, 12.35], [-4.65, 4.94, 12.35], [-4.65, 6.58, 14.68], [-2.33, 4.94, 14.68], [-4.65, 3.29, 14.68], [-2.33, 1.65, 14.68], [-2.33, 3.29, 17.01], [-4.65, 1.65, 17.01], [-2.33, 0.0, 17.01], [-4.65, 4.94, 17.01], [-4.65, 0.0, 19.34], [-2.33, 4.94, 19.34], [-4.65, 3.29, 19.34], [-2.33, 1.65, 19.34], [-2.33, 3.29, 21.66], [-4.65, 1.65, 21.66], [-2.33, 0.0, 21.66], [-4.65, 4.94, 21.66], [-4.65, 0.0, 23.99], [-2.33, 4.94, 23.99], [-4.65, 3.29, 23.99], [-2.33, 1.65, 23.99], [-2.35, 3.22, 26.12], [-4.67, 1.54, 26.64], [-2.34, 6.58, 26.28], [-4.68, 4.95, 26.29], [-4.16, 6.38, 29.26], [-2.34, 4.63, 28.18], [-4.79, 3.59, 28.82], [-2.34, 1.79, 28.52], [-6.98, 3.53, 7.66], [-9.31, 1.51, 7.9], [-6.98, 6.36, 8.0], [-9.31, 4.94, 7.57], [-9.31, 6.46, 10.02], [-6.98, 4.83, 10.15], [-0.0, 3.37, 9.99], [-6.98, 1.7, 9.99], [-6.98, 3.29, 12.35], [0.0, 1.65, 12.35], [-6.98, 0.0, 12.35], [0.0, 4.94, 12.35], [0.0, 6.58, 14.68], [-6.98, 4.94, 14.68], [0.0, 3.29, 14.68], [-6.98, 1.65, 14.68], [-6.98, 3.29, 17.01], [0.0, 1.65, 17.01], [-6.98, 0.0, 17.01], [0.0, 4.94, 17.01], [0.0, 0.0, 19.34], [-6.98, 4.94, 19.34], [0.0, 3.29, 19.34], [-6.98, 1.65, 19.34], [-6.98, 3.29, 21.66], [0.0, 1.65, 21.66], [-6.98, 0.0, 21.66], [0.0, 4.94, 21.66], [0.0, 0.0, 23.99], [-6.98, 4.94, 23.99], [0.0, 3.29, 23.99], [-6.98, 1.65, 23.99], [-7.0, 3.27, 26.39], [-0.03, 1.55, 26.63], [-7.0, 0.05, 26.28], [-9.32, 4.94, 26.29], [-0.51, 6.38, 29.25], [-6.99, 5.18, 28.54], [-9.2, 3.59, 28.82], [-7.0, 1.6, 28.72], [-3.89, 6.37, 42.69], [-5.44, 4.73, 42.88], [-5.44, 4.73, 40.53], [-3.89, 6.37, 40.55], [-3.89, 6.38, 38.28], [-5.44, 4.73, 38.28], [-5.44, 4.73, 36.0], [-3.89, 6.38, 36.06], [-3.89, 6.37, 33.77], [-5.44, 4.73, 33.7], [-5.45, 4.72, 31.5], [-3.91, 6.39, 31.48], [-0.78, 6.37, 42.69], [-2.33, 4.73, 42.88], [-2.34, 4.73, 40.53], [-0.79, 6.37, 40.55], [-0.79, 6.38, 38.28], [-2.34, 4.73, 38.28], [-2.34, 4.73, 35.98], [-0.79, 6.38, 36.06], [-0.79, 6.37, 33.77], [-2.34, 4.73, 33.64], [-2.34, 4.65, 31.45], [-0.77, 6.39, 31.48], [-6.99, 6.37, 42.69], [-8.54, 4.73, 42.88], [-8.54, 4.73, 40.53], [-6.99, 6.37, 40.55], [-7.0, 6.38, 38.28], [-8.55, 4.73, 38.28], [-8.55, 4.73, 36.0], [-6.99, 6.38, 36.07], [-6.99, 6.36, 33.8], [-8.55, 4.73, 33.7], [-8.54, 4.72, 31.5], [-6.99, 6.34, 31.6], [-3.89, 3.08, 42.69], [-5.44, 1.44, 42.88], [-5.44, 1.44, 40.53], [-3.89, 3.08, 40.55], [-3.89, 3.08, 38.28], [-5.44, 1.44, 38.28], [-5.44, 1.43, 35.99], [-3.89, 3.08, 36.08], [-3.89, 3.08, 33.81], [-5.44, 1.43, 33.69], [-5.48, 1.48, 31.47], [-3.88, 3.05, 31.62], [-0.78, 3.08, 42.69], [-2.33, 1.44, 42.88], [-2.34, 1.44, 40.53], [-0.79, 3.08, 40.55], [-0.79, 3.08, 38.28], [-2.34, 1.44, 38.28], [-2.34, 1.43, 35.99], [-0.79, 3.08, 36.08], [-0.79, 3.08, 33.81], [-2.34, 1.42, 33.69], [-2.34, 1.42, 31.47], [-0.8, 3.05, 31.62], [-6.99, 3.08, 42.69], [-8.54, 1.44, 42.88], [-8.54, 1.44, 40.53], [-6.99, 3.08, 40.55], [-7.0, 3.08, 38.28], [-8.55, 1.44, 38.28], [-8.55, 1.43, 35.99], [-6.99, 3.07, 36.08], [-6.99, 3.1, 33.81], [-8.55, 1.43, 33.69], [-8.51, 1.48, 31.48], [-6.99, 3.12, 31.63]], "largest_force_eV_per_A": 0.045}, "notes_on_the_results": {"warnings": ["The Fermi level has reached r²SCAN's own valence band, whose carriers hold it back, so the barriers are less sure. The edges are read just behind the relaxed atoms.", "A negative barrier's size isn't reliable, since the edges were corrected after the charge had settled, and the k-mesh misses the band's extremum. It means that there is little or no barrier, and that the other is about the gap."]}, "run_times": ["structure search with the learned potential PET-MAD and D3 (152 atoms): 214 s on 16 vCPUs (AMD EPYC).", "r²SCAN+rVV10 potentials and edges of a bulk crystal in our DFT code (4 atoms): 6 s on 16 vCPUs (AMD EPYC).", "HSE06 band edges of a bulk crystal in our DFT code (4 atoms): 9 s on 16 vCPUs (AMD EPYC).", "r²SCAN+rVV10 relaxation of a slab in our DFT code, 3 runs (72 to 152 atoms): 50 to 532 s each on 16 vCPUs (AMD EPYC).", "r²SCAN+rVV10 single point of a slab in our DFT code, 3 runs (72 to 152 atoms): 73 to 651 s each on 16 vCPUs (AMD EPYC)."]}